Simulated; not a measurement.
{"formula": "Fr3(HSeO4)(SeO4)", "space_group": "Cm", "property": "Bader charges", "method": {"name": "r²SCAN, with Bader's analysis of the density", "program": "our DFT code", "known_error": "In our tests on over 100 crystals, our DFT code's and VASP's mean charges of an element differed by 0.01 e in the median, and by about 0.3 e at most, in perchlorates, where our DFT code's match a calculation with all the electrons."}, "notes": ["Sites are numbered by element in the order of the structure's list, and are given only where an element's atoms differ by 0.05 e or more.", "A Bader charge is not an oxidation state: in a salt it's usually smaller, and in an alloy it also counts how the atoms share the space.", "Our own script averages the atoms' charges, and gives any maximum of the density on a bond between two like atoms of a non-metal or metalloid to those atoms.", "The values leave out spin–orbit coupling.", "The remaining notes are on the crystal's structure and ground state.", "Nearly all the compounds of Fr from which the hull is built are copies of like elements' compounds, so a missing competing phase is likelier than usual.", "The gap in r²SCAN is typically 20 to 30% too narrow, by our tests."], "structure": {"cell": {"a": 11.146, "b": 6.535, "c": 8.562, "beta": 111.97}, "sites": [["Fr", "2a", 0, 0, 0], ["Fr", "2a", 0.1974, 0, 0.6006], ["Fr", "2a", 0.3958, 0, 0.2205], ["H", "2a", 0.6746, 0, 0.611], ["Se", "2a", 0.6278, 0, 0.8487], ["Se", "2a", 0.7688, 0, 0.3757], ["O", "2a", 0.4893, 0, 0.8709], ["O", "2a", 0.5875, 0, 0.6311], ["O", "2a", 0.7993, 0, 0.5833], ["O", "2a", 0.9059, 0, 0.3461], ["O", "4b", 0.1836, 0.293, 0.296], ["O", "4b", 0.2121, 0.2918, 0.9162]], "relaxed_in": "r²SCAN", "starting_structure": "a guess, made by putting other elements into another crystal's structure, with its cell estimated from like compounds, by learned potentials and a fit to DFT's volumes"}, "values": {"mean_charges_e": {"Fr": 0.92, "H": 0.64, "Se": 2.92, "O": -1.16}, "charges_of_unlike_sites_e": {"O1": -1.12, "O2": -1.18, "O3": -1.18, "O4": -1.16, "O5": -1.17, "O6": -1.14}, "mean_basin_volumes_Å3": {"Fr": 39.9, "H": 1.3, "Se": 8.7, "O": 18.4}}, "ground_state": {"method": "r²SCAN", "program": "our DFT code", "energy_above_hull_meV_per_atom": 0, "magnetic_order": "none"}, "run_times": {"this_property": ["Our DFT code, r²SCAN single point with Bader charges (14 atoms, 144 k-points): 22 s on 16 vCPUs (Intel Xeon)."]}}